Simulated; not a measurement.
{"series": "Zn clusters on bare β-Mo₂N(001)", "what_changes": "the number of atoms", "about": "These values are gathered from the members' own records, and the series may have further members that aren't given here. A pair of members is compared in the methods that have both. The methods disagree on it if two put it in opposite orders, each by more than any stated margin, and it's otherwise too close to tell if one is within that margin. Signs are counted likewise. A percentage is null where the mean size is within the margin. Agreement between methods doesn't show that they're right.", "quantities": [{"quantity": "heaped less flat, for the whole cluster (positive if flat is lower), in eV", "methods_and_checks": ["Slab DFT in our DFT code, on the lowest flat and heaped clusters that a search with learned potentials and DFT found. Each semilocal method relaxed those, and any hybrid's or VASP's values are single points. A positive binding is a gain. One that breaks or much stretches a bond of the slab counts as reacted, and is used only where no other was found, or where most clusters react. A cluster is heaped if an atom sits on top of others, or stands over 1.2 Å above one and clearly further from the slab, so an upright one counts. Any other is called flat, and can be tilted, puckered or even three-dimensional. Either may be a saddle. This method missed our own marks against measurements. In r²SCAN+rVV10, dimers' binding on metals had a median error of 47% (0.09 eV; always guessing the measured median gives 34%), too strong in 6 of 14, with the right sign in 10 of 11 changes over 0.1 eV. Lone atoms' binding, nearly all on metals, had a median error of 26% (0.53 eV; always guessing the measured median gives 15%), too strong in 21 of 26, with the right sign in 48 of 62 changes over 0.1 eV. Whether the flat cluster of six is the lower gave the observed wetting in 50 of 59 pairs, and wrongly said 'wets' in 9 and 'does not wet' in 0, while guessing that metals alone are wetted gets 50. No nitride, silica or passivated face was among these. The search can miss a form's lowest cluster, and the slab, its mesh or a sheet's cell can be too small. A search of twice the effort from another seed, on 25 random pairs whose surface mostly stays intact, ended over 0.1 eV lower for 8 of 129 structures and as much higher for 1 (by at most 1.2 eV, or 11% of that one's binding against free atoms). It found 6 forms that the first hadn't, and missed 3. With a denser mesh (and a metal one layer thicker) or a wider sheet, the binding per atom of 12 clusters of four against free atoms moved by at most 0.09 eV (2%). Heaped less flat moved by at most 0.11 eV (10% of its mean size), but for one case whose new search missed the lowest heap, by 2.0 eV."], "members": [{"member": "2 atoms", "note": "Its own record lists doubts.", "PBEsol": 0.82, "r²SCAN+rVV10": 0.93, "RPBE": 0.27}, {"member": "3 atoms", "note": "Its own record lists doubts.", "PBEsol": 1.55, "RPBE": 0.95}, {"member": "5 atoms", "note": "Its own record lists doubts.", "PBEsol": 1.62, "r²SCAN+rVV10": 1.43, "RPBE": 1.15}, {"member": "6 atoms", "note": "Its own record lists doubts.", "PBEsol": 1.17, "r²SCAN+rVV10": 1.19, "RPBE": 0.84}], "agreement": {"margin": 0.05, "all methods": {"on_each_member's_sign": {"agree": 4, "disagree": 0}, "on_each_pair's_order": {"agree": 6, "disagree": 0}}, "RPBE against PBEsol": {"on_each_member's_sign": {"agree": 4, "disagree": 0}, "on_each_pair's_order": {"agree": 6, "disagree": 0}, "mean_difference": -0.488, "mean_absolute_difference_as_percent_of_the_mean_size": 37.8, "mean_absolute_difference_in_changes_between_members_as_percent_of_their_mean_size": 32.0}, "r²SCAN+rVV10 against PBEsol": {"on_each_member's_sign": {"agree": 3, "disagree": 0}, "on_each_pair's_order": {"agree": 3, "disagree": 0}, "mean_difference": -0.02, "mean_absolute_difference_as_percent_of_the_mean_size": 8.9, "mean_absolute_difference_in_changes_between_members_as_percent_of_their_mean_size": 37.5}}}, {"quantity": "binding of the last atom, against a lone adatom, in eV", "methods_and_checks": ["Slab DFT in our DFT code, on the lowest flat and heaped clusters that a search with learned potentials and DFT found. Each semilocal method relaxed those, and any hybrid's or VASP's values are single points. A positive binding is a gain. One that breaks or much stretches a bond of the slab counts as reacted, and is used only where no other was found, or where most clusters react. A cluster is heaped if an atom sits on top of others, or stands over 1.2 Å above one and clearly further from the slab, so an upright one counts. Any other is called flat, and can be tilted, puckered or even three-dimensional. Either may be a saddle. This method missed our own marks against measurements. In r²SCAN+rVV10, dimers' binding on metals had a median error of 47% (0.09 eV; always guessing the measured median gives 34%), too strong in 6 of 14, with the right sign in 10 of 11 changes over 0.1 eV. Lone atoms' binding, nearly all on metals, had a median error of 26% (0.53 eV; always guessing the measured median gives 15%), too strong in 21 of 26, with the right sign in 48 of 62 changes over 0.1 eV. Whether the flat cluster of six is the lower gave the observed wetting in 50 of 59 pairs, and wrongly said 'wets' in 9 and 'does not wet' in 0, while guessing that metals alone are wetted gets 50. No nitride, silica or passivated face was among these. The search can miss a form's lowest cluster, and the slab, its mesh or a sheet's cell can be too small. A search of twice the effort from another seed, on 25 random pairs whose surface mostly stays intact, ended over 0.1 eV lower for 8 of 129 structures and as much higher for 1 (by at most 1.2 eV, or 11% of that one's binding against free atoms). It found 6 forms that the first hadn't, and missed 3. With a denser mesh (and a metal one layer thicker) or a wider sheet, the binding per atom of 12 clusters of four against free atoms moved by at most 0.09 eV (2%). Heaped less flat moved by at most 0.11 eV (10% of its mean size), but for one case whose new search missed the lowest heap, by 2.0 eV."], "members": [{"member": "2 atoms", "note": "Its own record lists doubts.", "PBEsol": -0.52, "r²SCAN+rVV10": -0.39, "RPBE": -0.38}, {"member": "3 atoms", "note": "Its own record lists doubts.", "PBEsol": 0.4, "r²SCAN+rVV10": 0.42, "RPBE": 0.37}, {"member": "4 atoms", "note": "Its own record lists doubts.", "PBEsol": 0.36, "r²SCAN+rVV10": 0.4, "RPBE": 0.35}, {"member": "5 atoms", "note": "Its own record lists doubts.", "PBEsol": 0.37, "r²SCAN+rVV10": 0.42, "RPBE": 0.35}, {"member": "6 atoms", "note": "Its own record lists doubts.", "PBEsol": -0.09, "r²SCAN+rVV10": 0.12, "RPBE": 0.04}], "agreement": {"margin": 0.05, "all methods": {"on_each_member's_sign": {"agree": 4, "disagree": 1}, "on_each_pair's_order": {"agree": 7, "disagree": 0, "too_close_to_tell": 3}}, "r²SCAN+rVV10 against PBEsol": {"on_each_member's_sign": {"agree": 4, "disagree": 1}, "on_each_pair's_order": {"agree": 7, "disagree": 0, "too_close_to_tell": 3}, "mean_difference": 0.09, "mean_absolute_difference_as_percent_of_the_mean_size": 25.9, "mean_absolute_difference_in_changes_between_members_as_percent_of_their_mean_size": 20.4}, "RPBE against PBEsol": {"on_each_member's_sign": {"agree": 4, "disagree": 0, "too_close_to_tell": 1}, "on_each_pair's_order": {"agree": 7, "disagree": 0, "too_close_to_tell": 3}, "mean_difference": 0.042, "mean_absolute_difference_as_percent_of_the_mean_size": 19.0, "mean_absolute_difference_in_changes_between_members_as_percent_of_their_mean_size": 21.3}}}, {"quantity": "energy per atom over the bulk metal, in eV", "methods_and_checks": ["Slab DFT in our DFT code, on the lowest flat and heaped clusters that a search with learned potentials and DFT found. Each semilocal method relaxed those, and any hybrid's or VASP's values are single points. A positive binding is a gain. One that breaks or much stretches a bond of the slab counts as reacted, and is used only where no other was found, or where most clusters react. A cluster is heaped if an atom sits on top of others, or stands over 1.2 Å above one and clearly further from the slab, so an upright one counts. Any other is called flat, and can be tilted, puckered or even three-dimensional. Either may be a saddle. This method missed our own marks against measurements. In r²SCAN+rVV10, dimers' binding on metals had a median error of 47% (0.09 eV; always guessing the measured median gives 34%), too strong in 6 of 14, with the right sign in 10 of 11 changes over 0.1 eV. Lone atoms' binding, nearly all on metals, had a median error of 26% (0.53 eV; always guessing the measured median gives 15%), too strong in 21 of 26, with the right sign in 48 of 62 changes over 0.1 eV. Whether the flat cluster of six is the lower gave the observed wetting in 50 of 59 pairs, and wrongly said 'wets' in 9 and 'does not wet' in 0, while guessing that metals alone are wetted gets 50. No nitride, silica or passivated face was among these. The search can miss a form's lowest cluster, and the slab, its mesh or a sheet's cell can be too small. A search of twice the effort from another seed, on 25 random pairs whose surface mostly stays intact, ended over 0.1 eV lower for 8 of 129 structures and as much higher for 1 (by at most 1.2 eV, or 11% of that one's binding against free atoms). It found 6 forms that the first hadn't, and missed 3. With a denser mesh (and a metal one layer thicker) or a wider sheet, the binding per atom of 12 clusters of four against free atoms moved by at most 0.09 eV (2%). Heaped less flat moved by at most 0.11 eV (10% of its mean size), but for one case whose new search missed the lowest heap, by 2.0 eV."], "members": [{"member": "2 atoms", "note": "Its own record lists doubts.", "PBEsol": 0.06, "r²SCAN+rVV10": 0.08, "RPBE": 0.1}, {"member": "3 atoms", "note": "Its own record lists doubts.", "PBEsol": -0.16, "r²SCAN+rVV10": -0.12, "RPBE": -0.09}, {"member": "4 atoms", "note": "Its own record lists doubts.", "PBEsol": -0.26, "r²SCAN+rVV10": -0.22, "RPBE": -0.17}, {"member": "5 atoms", "note": "Its own record lists doubts.", "PBEsol": -0.32, "r²SCAN+rVV10": -0.28, "RPBE": -0.23}, {"member": "6 atoms", "note": "Its own record lists doubts.", "PBEsol": -0.28, "r²SCAN+rVV10": -0.27, "RPBE": -0.21}], "agreement": {"margin": 0.04, "all methods": {"on_each_member's_sign": {"agree": 5, "disagree": 0}, "on_each_pair's_order": {"agree": 8, "disagree": 0, "too_close_to_tell": 2}}, "r²SCAN+rVV10 against PBEsol": {"on_each_member's_sign": {"agree": 5, "disagree": 0}, "on_each_pair's_order": {"agree": 8, "disagree": 0, "too_close_to_tell": 2}, "mean_difference": 0.03, "mean_absolute_difference_as_percent_of_the_mean_size": 13.9, "mean_absolute_difference_in_changes_between_members_as_percent_of_their_mean_size": 9.1}, "RPBE against PBEsol": {"on_each_member's_sign": {"agree": 5, "disagree": 0}, "on_each_pair's_order": {"agree": 8, "disagree": 0, "too_close_to_tell": 2}, "mean_difference": 0.072, "mean_absolute_difference_as_percent_of_the_mean_size": 33.3, "mean_absolute_difference_in_changes_between_members_as_percent_of_their_mean_size": 13.6}}}]}